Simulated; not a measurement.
{"material": "Cc Cu₂SiSe₃(010) on Ia-3 Dy₂O₃(110)", "family": "junctions of semiconductors and insulators", "design": {"substrate": "Dy2O3", "film": "Cu2SiSe3", "fit": 1}, "method": "One abrupt interface between two stoichiometric slabs in vacuum, at 0 K, with the film strained to the substrate. Indices are on the axes of each space group's standard setting. Each crystal was relaxed beforehand in r²SCAN+rVV10 in VASP. The learned potential PET-MAD ranked its faces and endings, and with D3 chose the arrangement, and but for magnetic metals and some other magnets set the film's thinning and inner displacements and each slab's far face, which DFT holds as they are. r²SCAN+rVV10 in our DFT code (PAW, 480 eV, dipole correction) relaxed up to 6 Å on each side of the interface, and the same atoms of each slab alone, for up to three pairs of endings. The values are those of the pair with the highest work of separation less the cost of its two cuts, which is the potential's less what the bare slabs gain in DFT. Band edges are those of the unstrained bulk crystals in HSE06, plus any spin–orbit shift from r²SCAN in VASP, lined up by the atoms' potentials in each slab's middle, and followed to the interface along any field there.", "check_against_measurements": {"summary": "The valence offsets were compared with published measurements on 103 pairs, whatever face was measured, and the conduction offsets on 40, many of them derived from measured gaps. They were 0.91 and 0.93 eV off (root mean square). Half of the valence offsets were within 0.38 eV, but 19 missed by over 1 eV, and the worst by 3.9 eV. Sorted afterwards, those with a face that is said to be made neutral by a partly filled plane, or with a warning of a field, did no better than predicting no change, and those with a gap of over 6 eV were about 1.2 eV off. The work and the dipole are unchecked. About a fifth of the library was added after this comparison: most of its magnets, ordered alloys and semimetals, every crystal of over 24 atoms, and those with Pr, Nd or a noble gas.", "properties": {"valence offset": {"bar": "missed, with a mean error in a change of 0.92 eV, against a bar of 0.35 and 1.76 for predicting no change", "least_change_taken_as_resolved": "0.95 eV"}, "conduction offset": {"bar": "missed, with a mean error in a change of 0.70 eV, against a bar of 0.35 and 1.42 for predicting no change", "least_change_taken_as_resolved": "0.95 eV"}}}, "known_limit": "Where our DFT code holds a lanthanide's 4f shell in the core, it uses pslibrary's PAW files with an added f projector. That projector was set by agreement with VASP, so a repeat in VASP isn't wholly independent. Our DFT code often warns that a k-mesh, which is shifted off Γ, lacks the crystal's symmetry. For 107 bulk crystals with that warning, the HSE06 gaps were within 0.1 eV of VASP's. Its effect on the slabs is untested.", "warnings": ["The 4f electrons of Dy are held in the core, as for a trivalent atom, by pslibrary's PAW files with an added f projector that was set by agreement with VASP.", "Only those faces of Dy₂O₃ that have small cells were tried, so it may have one of lower energy.", "Nothing tests how far the two crystals would react in time, or whether this interface could be grown. Other faces, endings or oxygen contents can give very different values."], "substrate": {"formula": "Dy2O3", "space_group": "Ia-3", "lattice_lengths_A": [10.57, 10.57, 10.57], "face": "(110)", "cells_in_the_ending": 1, "outer_planes_before_relaxing": "Dy₃O₃, DyO₃ at 0.4 Å, DyO₃ at 1.9 Å, Dy₃O₂ at 2.2 Å", "on_the_relaxed_bare_face": "each element's outermost atom lies at a depth of 0.0 Å for O and 0.0 Å for Dy", "hse06_gap_eV": 5.49, "r2scan_rvv10_gap_without_spin_orbit_coupling_eV": 4.43, "spin_orbit_coupling_included": true, "bare_ionisation_energy_eV": 5.86, "bare_electron_affinity_eV": 0.37}, "film": {"formula": "Cu2SiSe3", "space_group": "Cc", "lattice_lengths_A": [6.653, 11.686, 6.659], "face": "(010)", "cells_in_the_ending": 1, "outer_planes_before_relaxing": "CuSiSe₂, Cu₂Se₂ at 2.0 Å", "on_the_relaxed_bare_face": "each element's outermost atom lies at a depth of 0.0 Å for Se, 1.1 Å for Si and 1.2 Å for Cu", "note": "The lattice lengths are the unstrained crystal's, and the bare levels the strained film's.", "hse06_gap_eV": 1.41, "r2scan_rvv10_gap_without_spin_orbit_coupling_eV": 0.71, "spin_orbit_coupling_included": true, "bare_ionisation_energy_eV": 5.52, "bare_electron_affinity_eV": 4.11}, "fit": "4 cells of Cu₂SiSe₃(010) on 2 of Dy₂O₃(110), with [10-1] along [001], in 158.0 Å² and 392 atoms; the film is strained by −2.1% and −4.0% in the plane and +2.4% along its normal", "values": {"valence_offset_eV": 3.31, "conduction_offset_eV": -0.77, "work_of_separation_J_per_m2": 1.51, "shortest_distance_across_A": 1.65, "interface_dipole_eV": 2.98, "alignment": "straddling (type I), with the lower conduction edge in Cu₂SiSe₃ and the higher valence edge in Cu₂SiSe₃"}, "standard_errors": {"work_of_separation_J_per_m2": 0.02, "valence_offset_eV": 0.4, "conduction_offset_eV": 0.4, "interface_dipole_eV": 0.5, "shortest_distance_across_A": 0.01}, "definitions": {"valence_offset_eV": "The film's valence edge less the substrate's.", "conduction_offset_eV": "The film's conduction edge less the substrate's.", "work_of_separation_J_per_m2": "The energy to part the interface into two relaxed slabs, with the film still strained.", "shortest_distance_across_A": "The shortest distance between an atom of the substrate and one of the film.", "interface_dipole_eV": "How far joining raises the film's levels against the substrate's, from where a common vacuum level puts them.", "standard_errors": "Rough allowances for tied endings, a field in a slab, charge in r²SCAN's bands or a semimetal's gap on the k-mesh. They aren't statistical, and leave out the method's own error."}, "search": ["the learned potential PET-MAD, with D3's dispersion, relaxed 64 placings of 2 pairs of endings, and has a work of separation of 1.60 J/m² for this one", "Dy₂O₃ ends, before relaxing and in one cell of its face, in Dy₃O₃, DyO₃ at 0.4 Å, DyO₃ at 1.9 Å, Dy₃O₂ at 2.2 Å", "Cu₂SiSe₃ ends, before relaxing and in one cell of its face, in CuSiSe₂, Cu₂Se₂ at 2.0 Å", "the potential has no spin, and was given Y in place of Dy"], "other_endings": ["in the same DFT with Dy₂O₃ ending in DyO₃, Dy₃O₂ at 0.4 Å, O at 0.6 Å, Dy₃O₃ at 2.1 Å, which ranks 0.04 J/m² behind: valence offset +2.51 eV, conduction offset −1.57 eV, dipole +1.97 eV and work of separation 1.47 J/m², with a bare ionisation energy of 6.06 eV for Dy₂O₃ and Si–O nearest across (its joined cell's furthest atom, of Cu, moved 0.77 Å; less sure, for next to no gap in the joined cell)", "another pair of endings ties with the first, in this ranking or in the potential's alone, so its values could have come first"], "bonding": "shortest distance across 1.65 Å (Si–O, the film's atom first); contacts within 1.17 times their covalent radii and 0.7 Å of both atoms' shortest: Si–O 2.5 per nm² at 1.65–1.69 Å, Cu–O 2.5 per nm² at 1.97–2.10 Å, Se–Dy 6.3 per nm² at 2.75–3.54 Å", "structure": {"cell_A": [[6.102, 8.63, 0.0], [-12.205, 8.63, 0.0], [0.0, 0.0, 56.0]], "symbols": "O Dy O O Dy Dy O O Dy O Dy O O O Dy Dy O O O Dy O Dy O O Dy Dy O O Dy O Dy O O O Dy Dy O O O Dy O Dy O O Dy Dy O O Dy O Dy O O O Dy Dy O O O Dy O Dy O O Dy Dy O O Dy O Dy O O O Dy Dy O O O Dy O Dy O O Dy Dy O O Dy O Dy O O O Dy Dy O O O Dy O Dy O O Dy Dy O O Dy O Dy O O O Dy Dy O O O Dy O Dy O O Dy Dy O O Dy O Dy O O O Dy Dy O O O Dy O Dy O O Dy Dy O O Dy O Dy O O O Dy Dy O O O Dy O Dy O O Dy Dy O O Dy O Dy O O O Dy Dy O O O Dy O Dy O O Dy Dy O O Dy O Dy O O O Dy Dy O O O Dy Se Se Si Cu Se Cu Cu Se Cu Si Se Se Se Se Si Cu Se Cu Cu Se Cu Si Se Se Se Se Si Cu Se Cu Cu Se Cu Si Se Se Se Se Si Cu Se Cu Cu Se Cu Si Se Se Se Se Si Cu Se Cu Cu Se Cu Si Se Se Se Se Si Cu Se Cu Cu Se Cu Si Se Se Se Se Si Cu Se Cu Cu Se Cu Si Se Se Se Se Si Cu Se Cu Cu Se Cu Si Se Se Se Se Si Cu Se Cu Cu Se Cu Si Se Se Se Se Si Cu Se Cu Cu Se Cu Si Se Se Se Se Si Cu Se Cu Cu Se Cu Si Se Se Se Se Si Cu Se Cu Cu Se Cu Si Se Se Se Se Si Cu Se Cu Cu Se Cu Si Se Se Se Se Si Cu Se Cu Cu Se Cu Si Se Se Se Se Si Cu Se Cu Cu Se Cu Si Se Se Se Se Si Cu Se Cu Cu Se Cu Si Se Se", "substrate_atoms": 200, "positions_from_the_learned_potential_A": [[0.85, 4.25, 7.32], [-7.9, 8.84, 7.51], [-8.38, 10.96, 7.38], [-5.56, 14.55, 7.54], [1.54, 2.22, 7.69], [4.6, 6.52, 7.72], [2.44, 6.97, 7.58], [-3.71, 10.58, 7.89], [-1.24, 4.16, 7.87], [-9.94, 8.65, 7.93], [1.72, 5.34, 9.03], [5.24, 7.82, 9.27], [-6.96, 9.44, 9.33], [-8.17, 13.85, 9.31], [-7.8, 11.62, 9.42], [-1.71, 7.25, 9.35], [-5.61, 12.01, 9.57], [2.08, 3.1, 9.61], [-0.47, 5.39, 9.57], [-4.74, 9.89, 9.67], [-0.73, 8.53, 10.98], [4.37, 6.62, 11.1], [2.05, 6.43, 11.06], [-0.46, 2.31, 11.25], [-1.51, 4.32, 11.32], [-7.63, 8.63, 11.34], [-5.63, 14.96, 11.39], [-8.16, 10.84, 11.55], [-10.47, 10.65, 11.55], [-5.36, 8.7, 11.65], [-1.33, 7.41, 12.95], [-5.63, 11.86, 13.02], [-8.16, 14.2, 13.04], [-0.47, 5.25, 13.11], [1.72, 5.67, 13.19], [-4.38, 9.99, 13.19], [2.05, 3.46, 13.27], [0.85, 7.83, 13.34], [-11.35, 9.44, 13.36], [-7.82, 12.01, 13.43], [3.9, 8.62, 14.74], [-4.77, 13.08, 14.82], [-2.32, 6.71, 14.83], [-8.43, 10.47, 14.97], [4.58, 6.47, 15.06], [1.53, 2.16, 15.06], [-0.73, 2.48, 15.15], [2.32, 6.24, 15.29], [1.72, 8.49, 15.3], [-6.95, 12.95, 15.38], [-4.38, 9.57, 16.69], [2.2, 3.51, 16.76], [-0.85, 5.11, 16.77], [-11.21, 9.49, 16.85], [-1.72, 7.27, 16.93], [-7.82, 11.59, 16.93], [0.47, 7.7, 17.0], [5.11, 7.37, 17.08], [-6.58, 9.72, 17.09], [1.33, 5.53, 17.17], [-6.83, 12.86, 18.48], [1.33, 2.3, 18.55], [-4.05, 10.74, 18.56], [2.58, 6.61, 18.71], [-7.63, 8.63, 18.8], [-1.53, 4.32, 18.8], [-8.68, 10.65, 18.88], [-2.05, 6.52, 19.03], [-7.43, 14.96, 19.04], [0.73, 4.4, 19.12], [-7.46, 11.73, 20.44], [0.47, 7.56, 20.55], [-11.18, 9.89, 20.54], [-6.59, 9.57, 20.63], [-4.39, 9.95, 20.62], [1.72, 5.66, 20.65], [5.12, 7.77, 20.75], [-5.24, 12.13, 20.81], [-8.32, 13.76, 20.8], [-1.75, 7.69, 20.89], [0.9, 4.28, 22.28], [-7.85, 8.77, 22.34], [-8.47, 10.98, 22.34], [-5.35, 14.8, 22.53], [-10.68, 10.76, 22.53], [4.53, 6.45, 22.56], [2.31, 6.87, 22.64], [-3.74, 10.34, 22.77], [-1.37, 4.17, 22.79], [-10.06, 8.6, 22.93], [1.74, 5.3, 24.12], [5.21, 7.84, 24.31], [-6.98, 9.43, 24.32], [-8.36, 13.56, 23.85], [-7.76, 11.62, 24.41], [-1.7, 7.21, 24.37], [-5.68, 11.79, 24.03], [2.04, 3.03, 24.82], [-0.46, 5.5, 24.51], [-4.88, 9.86, 24.53], [-2.2, 12.88, 7.32], [1.26, 8.84, 7.51], [0.77, 10.96, 7.38], [-2.51, 5.92, 7.54], [-1.51, 10.85, 7.69], [-4.55, 6.52, 7.72], [-6.71, 6.97, 7.58], [-0.66, 1.95, 7.89], [-4.29, 12.79, 7.87], [-0.79, 8.65, 7.93], [-7.43, 5.34, 9.03], [-3.91, 7.82, 9.27], [2.19, 9.44, 9.33], [-5.12, 5.22, 9.31], [1.35, 11.62, 9.42], [-4.76, 15.88, 9.35], [-2.56, 3.38, 9.57], [-0.97, 11.73, 9.61], [-3.52, 14.02, 9.57], [-1.69, 1.25, 9.67], [-9.89, 8.53, 10.98], [-4.78, 6.62, 11.1], [-7.1, 6.43, 11.06], [-3.51, 10.94, 11.25], [-4.56, 12.95, 11.32], [1.52, 8.63, 11.34], [-2.58, 6.33, 11.39], [1.0, 10.84, 11.55], [-1.32, 10.65, 11.55], [3.79, 8.7, 11.65], [-10.48, 7.41, 12.95], [-2.58, 3.23, 13.02], [-5.11, 5.57, 13.04], [-3.53, 13.88, 13.11], [-7.43, 5.67, 13.19], [-1.33, 1.36, 13.19], [-1.0, 12.09, 13.27], [-8.3, 7.83, 13.34], [-2.2, 9.44, 13.36], [-4.77, 3.38, 13.43], [-5.25, 8.62, 14.74], [-1.72, 4.45, 14.82], [-5.38, 15.34, 14.83], [0.73, 10.47, 14.97], [-4.58, 6.47, 15.06], [-1.53, 10.79, 15.06], [-3.78, 11.11, 15.15], [-6.83, 6.24, 15.29], [-7.43, 8.49, 15.3], [-3.9, 4.32, 15.38], [-1.33, 0.94, 16.69], [-0.85, 12.14, 16.76], [-3.9, 13.74, 16.77], [-2.05, 9.49, 16.85], [-4.77, 15.9, 16.93], [1.33, 11.59, 16.93], [-8.68, 7.7, 17.0], [-4.05, 7.37, 17.08], [2.58, 9.72, 17.09], [-1.72, 14.16, 17.17], [-3.78, 4.23, 18.48], [-1.72, 10.93, 18.55], [-1.0, 2.11, 18.56], [-6.58, 6.61, 18.71], [1.53, 8.63, 18.8], [-4.58, 12.95, 18.8], [0.47, 10.65, 18.88], [-5.11, 15.15, 19.03], [-4.38, 6.33, 19.04], [-2.32, 13.03, 19.12], [1.72, 11.72, 20.46], [-8.7, 7.56, 20.52], [-2.04, 9.88, 20.53], [2.57, 9.56, 20.64], [-1.33, 1.35, 20.64], [-7.46, 5.68, 20.65], [-4.06, 7.77, 20.74], [-2.16, 3.53, 20.82], [-5.27, 5.12, 20.83], [-4.78, 16.32, 20.89], [-2.25, 12.96, 22.28], [1.27, 8.76, 22.3], [0.7, 10.94, 22.35], [-2.4, 6.2, 22.53], [-1.54, 10.77, 22.59], [-4.66, 6.43, 22.5], [-6.87, 6.82, 22.6], [-0.66, 1.84, 22.78], [-4.43, 12.79, 22.7], [-0.9, 8.58, 22.91], [-7.42, 5.25, 24.15], [-3.95, 7.65, 24.86], [2.03, 9.35, 24.71], [-5.29, 5.04, 23.93], [1.25, 11.69, 24.45], [-4.91, 15.95, 24.38], [-2.79, 3.03, 23.88], [-1.02, 11.73, 24.53], [-3.64, 14.05, 24.94], [4.3, 9.85, 24.51], [-3.63, 8.05, 48.68], [-0.76, 5.8, 48.5], [-1.74, 7.58, 47.63], [-4.78, 9.73, 47.5], [-0.5, 8.99, 46.39], [-4.08, 7.1, 46.53], [-1.18, 11.29, 46.34], [-3.59, 4.74, 46.14], [-1.31, 8.14, 44.34], [-4.24, 10.13, 44.3], [-3.67, 7.98, 44.3], [-0.49, 5.86, 44.22], [-3.52, 4.79, 42.36], [-0.61, 9.05, 42.27], [-1.17, 11.2, 42.26], [-4.37, 7.03, 42.24], [-0.56, 5.81, 40.39], [-4.32, 10.22, 40.37], [-1.27, 8.06, 40.22], [-3.62, 7.97, 40.19], [-1.32, 11.34, 38.35], [-4.22, 6.88, 38.32], [-3.66, 4.73, 38.31], [-0.47, 9.1, 38.23], [-3.52, 8.03, 36.37], [-0.61, 5.81, 36.29], [-1.17, 7.96, 36.28], [-4.37, 10.26, 36.25], [-0.56, 9.04, 34.41], [-4.32, 6.98, 34.39], [-1.27, 11.29, 34.24], [-3.62, 4.73, 34.21], [-1.32, 8.1, 32.37], [-4.22, 10.12, 32.34], [-3.66, 7.97, 32.33], [-0.47, 5.86, 32.25], [-3.51, 4.8, 30.41], [-0.51, 9.06, 30.38], [-1.16, 11.17, 30.3], [-4.3, 7.08, 30.2], [-0.53, 5.82, 28.49], [-4.4, 10.18, 28.56], [-1.34, 8.03, 28.45], [-3.66, 7.99, 28.15], [-1.18, 11.31, 26.43], [-4.42, 6.89, 26.28], [-3.48, 4.86, 26.44], [-0.63, 8.95, 26.38], [2.47, 3.73, 48.68], [-6.86, 10.11, 48.5], [-7.84, 11.89, 47.63], [1.32, 5.42, 47.5], [-6.6, 13.3, 46.39], [-10.18, 11.42, 46.53], [4.92, 6.98, 46.34], [-9.69, 9.06, 46.14], [-7.41, 12.45, 44.34], [1.87, 5.82, 44.3], [2.43, 3.66, 44.3], [-6.59, 10.17, 44.22], [-9.62, 9.1, 42.36], [-6.71, 13.36, 42.27], [-7.27, 15.51, 42.26], [1.74, 2.71, 42.24], [-6.67, 10.12, 40.39], [1.79, 5.9, 40.37], [-7.37, 12.37, 40.22], [2.49, 3.65, 40.19], [4.79, 7.02, 38.35], [-10.33, 11.2, 38.32], [-9.77, 9.05, 38.31], [-6.57, 13.42, 38.23], [2.58, 3.71, 36.37], [-6.71, 10.13, 36.29], [-7.27, 12.28, 36.28], [1.74, 5.95, 36.25], [-6.67, 13.36, 34.41], [1.79, 2.66, 34.39], [4.83, 6.98, 34.24], [-9.72, 9.05, 34.21], [-7.42, 12.42, 32.37], [1.88, 5.81, 32.34], [2.44, 3.65, 32.33], [-6.57, 10.18, 32.25], [-9.63, 9.15, 30.42], [-6.69, 13.36, 30.35], [-7.28, 15.5, 30.29], [1.8, 2.83, 30.17], [-6.73, 10.13, 28.37], [1.8, 5.73, 28.58], [-7.26, 12.44, 28.25], [-9.62, 12.2, 28.07], [4.81, 7.16, 26.24], [1.65, 2.47, 26.31], [-9.8, 8.97, 26.43], [-6.48, 13.58, 26.35], [2.47, 10.2, 48.68], [5.35, 7.95, 48.5], [4.36, 9.74, 47.63], [1.32, 11.89, 47.5], [-0.5, 2.51, 46.39], [2.03, 9.26, 46.53], [-1.18, 4.82, 46.34], [2.51, 6.9, 46.14], [-1.31, 1.67, 44.34], [-4.24, 3.66, 44.3], [2.43, 10.13, 44.3], [5.62, 8.02, 44.22], [2.58, 6.95, 42.36], [-0.61, 2.57, 42.27], [-1.17, 4.72, 42.26], [1.74, 9.19, 42.24], [5.54, 7.97, 40.39], [-4.32, 3.74, 40.37], [-1.27, 1.58, 40.22], [2.49, 10.12, 40.19], [-1.32, 4.87, 38.35], [1.88, 9.04, 38.32], [2.44, 6.89, 38.31], [-0.47, 2.63, 38.23], [2.58, 10.18, 36.37], [5.49, 7.97, 36.29], [-1.17, 1.49, 36.28], [-4.37, 3.79, 36.25], [-0.56, 2.57, 34.41], [1.79, 9.14, 34.39], [-1.27, 4.82, 34.24], [2.49, 6.89, 34.21], [-1.32, 1.63, 32.37], [-4.22, 3.65, 32.34], [2.44, 10.13, 32.33], [5.63, 8.02, 32.25], [2.59, 6.99, 30.42], [-0.54, 2.58, 30.38], [-1.17, 4.71, 30.31], [1.85, 9.32, 30.11], [5.51, 7.98, 28.45], [-4.26, 3.78, 28.41], [-1.46, 1.51, 28.52], [2.39, 10.12, 27.91], [-1.08, 4.91, 26.33], [1.6, 8.79, 26.2], [2.47, 6.77, 26.51], [-0.57, 2.59, 26.56], [-3.63, 14.52, 48.68], [-0.76, 12.27, 48.5], [-1.74, 14.05, 47.63], [-4.78, 16.2, 47.5], [-6.6, 6.83, 46.39], [-4.08, 13.58, 46.53], [-7.28, 9.14, 46.34], [-3.59, 11.22, 46.14], [-7.41, 5.98, 44.34], [-10.34, 7.98, 44.3], [-3.67, 14.45, 44.3], [-0.49, 12.33, 44.22], [-3.52, 11.26, 42.36], [-6.71, 6.89, 42.27], [-7.27, 9.04, 42.26], [-4.37, 13.5, 42.24], [-0.56, 12.28, 40.39], [-10.42, 8.06, 40.37], [-7.37, 5.9, 40.22], [-3.62, 14.44, 40.19], [-7.42, 9.18, 38.35], [-4.22, 13.36, 38.32], [-3.66, 11.21, 38.31], [-6.57, 6.94, 38.23], [-3.52, 14.5, 36.37], [-0.61, 12.28, 36.29], [-7.27, 5.8, 36.28], [-10.47, 8.11, 36.25], [-6.67, 6.89, 34.41], [-4.32, 13.45, 34.39], [-7.37, 9.14, 34.24], [-3.62, 11.2, 34.21], [-7.42, 5.95, 32.37], [-10.33, 7.96, 32.34], [-3.66, 14.44, 32.33], [-0.47, 12.34, 32.25], [-3.51, 11.28, 30.44], [-6.64, 6.94, 30.41], [-7.29, 9.06, 30.27], [-4.36, 13.54, 30.23], [-0.52, 12.28, 28.46], [-10.45, 8.0, 28.52], [-7.31, 5.89, 28.46], [-3.53, 14.44, 28.25], [-7.41, 9.1, 26.27], [-4.23, 13.39, 26.36], [-3.58, 11.24, 26.59], [-6.66, 6.84, 26.41]], "relaxed_positions_A": [[0.85, 4.25, 7.32], [-7.9, 8.84, 7.51], [-8.38, 10.96, 7.38], [-5.56, 14.55, 7.54], [1.54, 2.22, 7.69], [4.6, 6.52, 7.72], [2.44, 6.97, 7.58], [-3.71, 10.58, 7.89], [-1.24, 4.16, 7.87], [-9.94, 8.65, 7.93], [1.72, 5.34, 9.03], [5.24, 7.82, 9.27], [-6.96, 9.44, 9.33], [-8.17, 13.85, 9.31], [-7.8, 11.62, 9.42], [-1.71, 7.25, 9.35], [-5.61, 12.01, 9.57], [2.08, 3.1, 9.61], [-0.47, 5.39, 9.57], [-4.74, 9.89, 9.67], [-0.73, 8.53, 10.98], [4.37, 6.62, 11.1], [2.05, 6.43, 11.06], [-0.46, 2.31, 11.25], [-1.51, 4.32, 11.32], [-7.63, 8.63, 11.34], [-5.63, 14.96, 11.39], [-8.16, 10.84, 11.55], [-10.47, 10.65, 11.55], [-5.36, 8.7, 11.65], [-1.33, 7.41, 12.95], [-5.63, 11.86, 13.02], [-8.16, 14.2, 13.04], [-0.47, 5.25, 13.11], [1.72, 5.67, 13.19], [-4.38, 9.99, 13.19], [2.05, 3.46, 13.27], [0.85, 7.83, 13.34], [-11.35, 9.44, 13.36], [-7.82, 12.01, 13.43], [3.9, 8.62, 14.74], [-4.77, 13.08, 14.82], [-2.32, 6.71, 14.83], [-8.43, 10.47, 14.97], [4.58, 6.47, 15.06], [1.53, 2.16, 15.06], [-0.73, 2.48, 15.15], [2.32, 6.24, 15.29], [1.72, 8.49, 15.3], [-6.95, 12.95, 15.38], [-4.38, 9.57, 16.69], [2.2, 3.51, 16.76], [-0.85, 5.11, 16.77], [-11.21, 9.49, 16.85], [-1.72, 7.27, 16.93], [-7.82, 11.59, 16.93], [0.47, 7.7, 17.0], [5.11, 7.37, 17.08], [-6.58, 9.72, 17.09], [1.33, 5.53, 17.17], [-6.83, 12.86, 18.48], [1.33, 2.3, 18.55], [-4.05, 10.74, 18.56], [2.58, 6.61, 18.71], [-7.63, 8.63, 18.8], [-1.53, 4.32, 18.8], [-8.68, 10.65, 18.88], [-2.05, 6.52, 19.03], [-7.43, 14.96, 19.04], [0.73, 4.4, 19.12], [-7.46, 11.72, 20.46], [0.47, 7.57, 20.53], [-11.19, 9.9, 20.53], [-6.6, 9.56, 20.61], [-4.39, 9.95, 20.63], [1.73, 5.67, 20.66], [5.12, 7.78, 20.72], [-5.24, 12.13, 20.8], [-8.32, 13.77, 20.77], [-1.76, 7.69, 20.9], [0.89, 4.28, 22.25], [-7.86, 8.77, 22.34], [-8.47, 10.97, 22.31], [-5.36, 14.8, 22.5], [-10.68, 10.77, 22.53], [4.53, 6.46, 22.55], [2.31, 6.86, 22.61], [-3.75, 10.33, 22.75], [-1.39, 4.16, 22.79], [-10.07, 8.59, 22.9], [1.74, 5.29, 24.1], [5.21, 7.83, 24.27], [-7.0, 9.42, 24.29], [-8.38, 13.5, 23.73], [-7.77, 11.6, 24.42], [-1.72, 7.21, 24.37], [-5.7, 11.75, 23.98], [2.03, 3.04, 24.77], [-0.47, 5.51, 24.46], [-4.9, 9.84, 24.51], [-2.2, 12.88, 7.32], [1.26, 8.84, 7.51], [0.77, 10.96, 7.38], [-2.51, 5.92, 7.54], [-1.51, 10.85, 7.69], [-4.55, 6.52, 7.72], [-6.71, 6.97, 7.58], [-0.66, 1.95, 7.89], [-4.29, 12.79, 7.87], [-0.79, 8.65, 7.93], [-7.43, 5.34, 9.03], [-3.91, 7.82, 9.27], [2.19, 9.44, 9.33], [-5.12, 5.22, 9.31], [1.35, 11.62, 9.42], [-4.76, 15.88, 9.35], [-2.56, 3.38, 9.57], [-0.97, 11.73, 9.61], [-3.52, 14.02, 9.57], [-1.69, 1.25, 9.67], [-9.89, 8.53, 10.98], [-4.78, 6.62, 11.1], [-7.1, 6.43, 11.06], [-3.51, 10.94, 11.25], [-4.56, 12.95, 11.32], [1.52, 8.63, 11.34], [-2.58, 6.33, 11.39], [1.0, 10.84, 11.55], [-1.32, 10.65, 11.55], [3.79, 8.7, 11.65], [-10.48, 7.41, 12.95], [-2.58, 3.23, 13.02], [-5.11, 5.57, 13.04], [-3.53, 13.88, 13.11], [-7.43, 5.67, 13.19], [-1.33, 1.36, 13.19], [-1.0, 12.09, 13.27], [-8.3, 7.83, 13.34], [-2.2, 9.44, 13.36], [-4.77, 3.38, 13.43], [-5.25, 8.62, 14.74], [-1.72, 4.45, 14.82], [-5.38, 15.34, 14.83], [0.73, 10.47, 14.97], [-4.58, 6.47, 15.06], [-1.53, 10.79, 15.06], [-3.78, 11.11, 15.15], [-6.83, 6.24, 15.29], [-7.43, 8.49, 15.3], [-3.9, 4.32, 15.38], [-1.33, 0.94, 16.69], [-0.85, 12.14, 16.76], [-3.9, 13.74, 16.77], [-2.05, 9.49, 16.85], [-4.77, 15.9, 16.93], [1.33, 11.59, 16.93], [-8.68, 7.7, 17.0], [-4.05, 7.37, 17.08], [2.58, 9.72, 17.09], [-1.72, 14.16, 17.17], [-3.78, 4.23, 18.48], [-1.72, 10.93, 18.55], [-1.0, 2.11, 18.56], [-6.58, 6.61, 18.71], [1.53, 8.63, 18.8], [-4.58, 12.95, 18.8], [0.47, 10.65, 18.88], [-5.11, 15.15, 19.03], [-4.38, 6.33, 19.04], [-2.32, 13.03, 19.12], [1.73, 11.72, 20.48], [-8.7, 7.55, 20.49], [-2.05, 9.87, 20.49], [2.57, 9.56, 20.62], [-1.33, 1.36, 20.66], [-7.45, 5.68, 20.66], [-4.06, 7.77, 20.71], [-2.16, 3.53, 20.8], [-5.26, 5.14, 20.81], [-4.79, 16.32, 20.9], [-2.25, 12.95, 22.24], [1.26, 8.76, 22.3], [0.68, 10.94, 22.31], [-2.41, 6.2, 22.5], [-1.54, 10.77, 22.57], [-4.67, 6.44, 22.51], [-6.89, 6.81, 22.58], [-0.67, 1.84, 22.76], [-4.43, 12.79, 22.7], [-0.91, 8.58, 22.87], [-7.43, 5.22, 24.12], [-3.97, 7.63, 24.77], [2.01, 9.31, 24.62], [-5.32, 4.99, 23.86], [1.22, 11.66, 24.47], [-4.91, 15.94, 24.38], [-2.85, 2.97, 23.76], [-1.05, 11.72, 24.49], [-3.65, 14.04, 24.88], [4.27, 9.83, 24.48], [-3.62, 8.08, 48.63], [-0.74, 5.83, 48.46], [-1.72, 7.61, 47.58], [-4.76, 9.76, 47.46], [-0.48, 9.02, 46.34], [-4.06, 7.14, 46.49], [-1.16, 11.33, 46.29], [-3.57, 4.78, 46.1], [-1.29, 8.17, 44.29], [-4.22, 10.17, 44.26], [-3.65, 8.01, 44.26], [-0.47, 5.89, 44.18], [-3.5, 4.82, 42.31], [-0.59, 9.08, 42.23], [-1.15, 11.23, 42.22], [-4.35, 7.06, 42.19], [-0.55, 5.84, 40.35], [-4.3, 10.25, 40.33], [-1.25, 8.09, 40.18], [-3.6, 8.0, 40.15], [-1.3, 11.37, 38.3], [-4.21, 6.92, 38.28], [-3.65, 4.77, 38.27], [-0.45, 9.13, 38.18], [-3.5, 8.06, 36.33], [-0.59, 5.84, 36.25], [-1.15, 7.99, 36.24], [-4.35, 10.3, 36.21], [-0.55, 9.08, 34.37], [-4.3, 7.01, 34.34], [-1.25, 11.33, 34.19], [-3.6, 4.76, 34.16], [-1.3, 8.14, 32.32], [-4.21, 10.15, 32.29], [-3.65, 8.0, 32.29], [-0.45, 5.9, 32.2], [-3.49, 4.83, 30.35], [-0.5, 9.07, 30.31], [-1.13, 11.2, 30.26], [-4.28, 7.09, 30.17], [-0.52, 5.86, 28.44], [-4.38, 10.18, 28.53], [-1.34, 8.06, 28.38], [-3.66, 7.98, 28.07], [-1.21, 11.35, 26.42], [-4.43, 6.89, 26.22], [-3.46, 4.86, 26.36], [-0.64, 8.98, 26.31], [2.49, 3.76, 48.63], [-6.84, 10.14, 48.46], [-7.82, 11.93, 47.58], [1.34, 5.45, 47.46], [-6.58, 13.34, 46.34], [-10.16, 11.45, 46.49], [4.94, 7.01, 46.29], [-9.67, 9.09, 46.1], [-7.39, 12.49, 44.29], [1.88, 5.85, 44.26], [2.45, 3.69, 44.26], [-6.57, 10.21, 44.18], [-9.6, 9.14, 42.31], [-6.69, 13.39, 42.23], [-7.26, 15.55, 42.22], [1.76, 2.75, 42.19], [-6.65, 10.16, 40.35], [1.81, 5.93, 40.33], [-7.35, 12.4, 40.18], [2.51, 3.68, 40.15], [4.8, 7.06, 38.3], [-10.31, 11.23, 38.28], [-9.75, 9.08, 38.27], [-6.55, 13.45, 38.18], [2.6, 3.74, 36.33], [-6.69, 10.16, 36.25], [-7.26, 12.31, 36.24], [1.76, 5.98, 36.21], [-6.65, 13.39, 34.37], [1.81, 2.7, 34.34], [4.85, 7.01, 34.19], [-9.7, 9.08, 34.16], [-7.4, 12.45, 32.32], [1.9, 5.84, 32.29], [2.46, 3.69, 32.29], [-6.55, 10.21, 32.2], [-9.61, 9.17, 30.36], [-6.68, 13.37, 30.28], [-7.26, 15.52, 30.25], [1.8, 2.81, 30.15], [-6.71, 10.17, 28.31], [1.82, 5.76, 28.54], [-7.29, 12.48, 28.19], [-9.64, 12.2, 28.03], [4.82, 7.19, 26.23], [1.64, 2.48, 26.27], [-9.79, 8.99, 26.38], [-6.49, 13.6, 26.27], [2.49, 10.24, 48.63], [5.37, 7.99, 48.46], [4.38, 9.77, 47.58], [1.34, 11.92, 47.46], [-0.48, 2.55, 46.34], [2.04, 9.29, 46.49], [-1.16, 4.86, 46.29], [2.53, 6.93, 46.1], [-1.29, 1.7, 44.29], [-4.22, 3.7, 44.26], [2.45, 10.17, 44.26], [5.64, 8.05, 44.18], [2.6, 6.98, 42.31], [-0.59, 2.61, 42.23], [-1.15, 4.76, 42.22], [1.76, 9.22, 42.19], [5.56, 8.0, 40.35], [-4.3, 3.78, 40.33], [-1.25, 1.62, 40.18], [2.51, 10.16, 40.15], [-1.3, 4.9, 38.3], [1.9, 9.07, 38.28], [2.46, 6.92, 38.27], [-0.45, 2.66, 38.18], [2.6, 10.22, 36.33], [5.51, 8.0, 36.25], [-1.15, 1.52, 36.24], [-4.35, 3.82, 36.21], [-0.55, 2.6, 34.37], [1.81, 9.17, 34.34], [-1.25, 4.85, 34.19], [2.51, 6.92, 34.16], [-1.3, 1.66, 32.32], [-4.21, 3.68, 32.29], [2.46, 10.16, 32.29], [5.65, 8.06, 32.2], [2.61, 7.02, 30.36], [-0.55, 2.6, 30.31], [-1.15, 4.74, 30.27], [1.86, 9.32, 30.08], [5.52, 8.02, 28.39], [-4.23, 3.8, 28.35], [-1.48, 1.56, 28.45], [2.36, 10.12, 27.83], [-1.04, 4.94, 26.32], [1.59, 8.79, 26.14], [2.48, 6.76, 26.45], [-0.58, 2.61, 26.48], [-3.62, 14.55, 48.63], [-0.74, 12.3, 48.46], [-1.72, 14.08, 47.58], [-4.76, 16.24, 47.46], [-6.58, 6.86, 46.34], [-4.06, 13.61, 46.49], [-7.26, 9.17, 46.29], [-3.57, 11.25, 46.1], [-7.39, 6.01, 44.29], [-10.32, 8.01, 44.26], [-3.65, 14.48, 44.26], [-0.47, 12.36, 44.18], [-3.5, 11.3, 42.31], [-6.69, 6.92, 42.23], [-7.26, 9.07, 42.22], [-4.35, 13.53, 42.19], [-0.55, 12.31, 40.35], [-10.4, 8.09, 40.33], [-7.35, 5.93, 40.18], [-3.6, 14.47, 40.15], [-7.4, 9.22, 38.3], [-4.21, 13.39, 38.28], [-3.65, 11.24, 38.27], [-6.55, 6.98, 38.18], [-3.5, 14.53, 36.33], [-0.59, 12.32, 36.25], [-7.26, 5.84, 36.24], [-10.45, 8.14, 36.21], [-6.65, 6.92, 34.37], [-4.3, 13.48, 34.34], [-7.35, 9.17, 34.19], [-3.6, 11.24, 34.16], [-7.4, 5.98, 32.32], [-10.31, 8.0, 32.29], [-3.65, 14.48, 32.29], [-0.45, 12.37, 32.2], [-3.49, 11.31, 30.38], [-6.62, 6.95, 30.35], [-7.27, 9.08, 30.23], [-4.34, 13.55, 30.21], [-0.49, 12.32, 28.41], [-10.44, 8.03, 28.47], [-7.34, 5.91, 28.41], [-3.55, 14.46, 28.19], [-7.38, 9.12, 26.27], [-4.24, 13.4, 26.32], [-3.6, 11.25, 26.55], [-6.67, 6.84, 26.35]], "largest_force_eV_per_A": 0.071}, "run_times": ["structure search with the learned potential PET-MAD and D3 (392 atoms): 1,955 s on 16 vCPUs (AMD EPYC).", "r²SCAN+rVV10 potentials and edges of a bulk crystal in our DFT code, 2 runs (12 to 40 atoms): 9 to 14 s each on 16 vCPUs (AMD EPYC).", "HSE06 band edges of a bulk crystal in our DFT code (40 atoms): 116 s on 60 vCPUs (AMD EPYC).", "HSE06 band edges of a bulk crystal in our DFT code (12 atoms): 31 s on 16 vCPUs (AMD EPYC).", "r²SCAN+rVV10 relaxation of a slab in our DFT code, 2 runs (392 atoms): 2,034 to 2,105 s each on 60 vCPUs (Intel Xeon).", "r²SCAN+rVV10 single point of a slab in our DFT code, 2 runs (392 atoms): 599 to 1,048 s each on 60 vCPUs (Intel Xeon).", "r²SCAN+rVV10 relaxation of a slab in our DFT code, 3 runs (192 to 200 atoms): 454 to 867 s each on 16 vCPUs (AMD EPYC, Intel Xeon).", "r²SCAN+rVV10 single point of a slab in our DFT code, 3 runs (192 to 200 atoms): 94 to 280 s each on 16 vCPUs (AMD EPYC, Intel Xeon)."]}